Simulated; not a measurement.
{"formula": "MnCr2Te4", "space_group": "Fd-3m", "property": "magnetic ground state among collinear orders", "method": {"name": "r²SCAN+rVV10", "program": "dft", "known_error": "On metals of V to Ni other than oxides and halides in our tests, it told rightly whether a magnet has a net moment or is an antiferromagnet in 82 of 96, made strong magnets' net moments 14% too large on average, and gave moments to 13 of 22 that have no magnetic order. Its competing phases and elements may have used any of our builds. Put on one zero, their energies agreed within 0.13 meV per atom in nine of ten, but about one magnetic run in fifty ended in another state."}, "notes": ["The moments are spins alone, and a site's is that within a sphere whose radius is about 0.4 of its atom's shortest bond.", "The values with spin–orbit coupling rest on a further run, with no atom moved and the spins started along c. All the others leave it out.", "The polarisation is averaged over about 0.1 eV.", "r²SCAN+rVV10 can give a metal moments that are too large, or that the real one lacks, and can choose the wrong order."], "caution": "Some of these results are doubtful; see the notes after them.", "values": {"magnetic_order": "ferromagnetic", "kind_of_order_is_decided_in_this_method": true, "net_moment_μB_per_formula_unit": 11.0, "magnetisation_T": 0.68, "site_moments_μB": {"Mn": 4.28, "Cr": 3.27, "Te": -0.13}, "spin_polarisation_at_fermi_level_percent": 100, "whole_band_gap_of_the_insulating_spin_eV": 1.64, "with_spin_orbit": {"sizes_of_spin_moments_μB": {"Mn": 4.27, "Cr": 3.28}, "net_spin_moment_μB_per_formula_unit": 11.02}, "without_it_on_the_same_k_points": {"sizes_of_spin_moments_μB": {"Mn": 4.27, "Cr": 3.28}, "net_spin_moment_μB_per_formula_unit": 11.0}, "list_of_orders": [{"order": "parallel spins", "energy_meV_per_magnetic_atom": 0}, {"order": "spins opposed in none of the Cr–Cr pairs at 4.05 Å and half of the Cr–Mn pairs at 4.75 Å", "energy_meV_per_magnetic_atom": 26}, {"order": "spins opposed in half of the Cr–Cr pairs at 4.05 Å and 1/4 of the Cr–Mn pairs at 4.75 Å", "energy_meV_per_magnetic_atom": 49}, {"order": "Cr opposed to Mn (spins opposed in none of the Cr–Cr pairs at 4.05 Å and all of the Cr–Mn pairs at 4.75 Å)", "energy_meV_per_magnetic_atom": 71}]}, "structure": {"origin_choice": 2, "cell": {"a": 11.465}, "sites": [["Mn", "8a", 0.125, 0.125, 0.125], ["Cr", "16d", 0.5, 0.5, 0.5], ["Te", "32e", 0.2602, 0.2602, 0.2602]], "relaxed_in": "r²SCAN+rVV10", "starting_structure": "a guess, made by putting other elements into another crystal's structure, and relaxing or resizing it with learned potentials"}, "ground_state": {"method": "r²SCAN+rVV10", "program": "dft", "energy_above_hull_meV_per_atom": 0}, "notes_on_the_results": {"notes": ["By their coarse meshes of k-points, the list's energies can be several meV off.", "This is the lowest state found from seven collinear starts. The list's distances and energies, per Mn or Cr atom, are from rougher runs with fewer k-points, on the structure relaxed from parallel spins. With the two compared states relaxed and with the full k-points, the best other state lies 25 meV per Mn or Cr atom higher. The list leaves out further states, from +55 up.", "The Mn ions lie on a symmetry axis and, by a rough count from the net moment, may have their d level partly filled, and no run started from a Jahn–Teller distortion that alternates from ion to ion. So r²SCAN+rVV10 could have missed a gap that needs such a distortion, or an order of the orbitals or charges.", "It is a half-metal, with its gap in the minority spin.", "The ground state's bands, in r²SCAN+rVV10, touch or overlap only slightly, and that functional can close a real gap.", "Spin–orbit coupling takes the ground state's density of states at the Fermi level from 0.07 to 0.11 per eV per atom."]}}